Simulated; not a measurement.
{"series": "Adsorption of Hacac on hydroxylated Al₂O₃", "what_changes": "its form and face", "about": "These values are gathered from the members' own records, and the series may have further members that aren't given here. A pair of members is compared in the methods that have both. The methods disagree on it if two put it in opposite orders, each by more than any stated margin, and it's otherwise too close to tell if one is within that margin. Signs are counted likewise. A percentage is null where the mean size is within the margin. Agreement between methods doesn't show that they're right.", "quantities": [{"quantity": "adsorption energy, in eV", "methods_and_checks": ["Plane-wave PAW DFT, with one adsorbate in a periodic slab's cell. A learned potential proposed the poses, r²SCAN+rVV10 relaxed the best, and the other functionals took its lowest structure, which they relaxed again on metals and left as it was elsewhere, so another form may be lower in them. Each value is for the lowest structure found in which the adsorbate stays whole, counted from the clean slab and the free adsorbate, and is negative for binding. A member that reacted in every start, or in effect in its lowest structure, is missing. Reactions weren't searched for and no barrier was calculated, so a member with no remark on a lower product may be only metastable too. Members can also differ in their cell, as each one's coverage shows, and unlike surfaces in their slab's thickness and in how fully they're ended."], "members": [{"member": "hydroxylated α-Al₂O₃(0001), with 15.3 bridging OH per nm²", "note": "0.7 per nm²; hydrogen-bonded; its class is unchecked against measurements", "r²SCAN+rVV10": -0.84, "rev-vdW-DF2": -0.74, "RPBE-D3": -0.82, "HSE06-D3": -0.87, "ωB97M-V": -0.88}, {"member": "hydroxylated α-Al₂O₃(1-102), with 4.1 terminal OH and 4.1 bridging OH per nm²", "note": "0.8 per nm²; O bonded to the surface's Al at 1.86 Å, hydrogen-bonded; counted from a metastable form of the clean slab; the search also met a lower product of a reaction, at -1.91 eV in r²SCAN+rVV10; its class is unchecked against measurements", "r²SCAN+rVV10": -1.79, "rev-vdW-DF2": -1.5, "RPBE-D3": -1.46, "HSE06-D3": -1.71, "ωB97M-V": -1.85}, {"member": "amorphous Al₂O₃ with 7.2 OH per nm²", "note": "0.9 per nm²; O bonded to the surface's Al at 1.96 Å, hydrogen-bonded; counted from a metastable form of the clean slab; its class is unchecked against measurements", "r²SCAN+rVV10": -1.44, "rev-vdW-DF2": -1.27, "RPBE-D3": -1.24, "HSE06-D3": -1.4, "ωB97M-V": -1.51}], "agreement": {"margin": 0.05, "all methods": {"on_each_member's_sign": {"agree": 3, "disagree": 0}, "on_each_pair's_order": {"agree": 3, "disagree": 0}}, "rev-vdW-DF2 against r²SCAN+rVV10": {"on_each_member's_sign": {"agree": 3, "disagree": 0}, "on_each_pair's_order": {"agree": 3, "disagree": 0}, "mean_difference": 0.187, "mean_absolute_difference_as_percent_of_the_mean_size": 13.8, "mean_absolute_difference_in_changes_between_members_as_percent_of_their_mean_size": 20.0}, "RPBE-D3 against r²SCAN+rVV10": {"on_each_member's_sign": {"agree": 3, "disagree": 0}, "on_each_pair's_order": {"agree": 3, "disagree": 0}, "mean_difference": 0.183, "mean_absolute_difference_as_percent_of_the_mean_size": 13.5, "mean_absolute_difference_in_changes_between_members_as_percent_of_their_mean_size": 32.6}, "HSE06-D3 against r²SCAN+rVV10": {"on_each_member's_sign": {"agree": 3, "disagree": 0}, "on_each_pair's_order": {"agree": 3, "disagree": 0}, "mean_difference": 0.03, "mean_absolute_difference_as_percent_of_the_mean_size": 3.7, "mean_absolute_difference_in_changes_between_members_as_percent_of_their_mean_size": 11.6}, "ωB97M-V against r²SCAN+rVV10": {"on_each_member's_sign": {"agree": 3, "disagree": 0}, "on_each_pair's_order": {"agree": 3, "disagree": 0}, "mean_difference": -0.0567, "mean_absolute_difference_as_percent_of_the_mean_size": 4.2, "mean_absolute_difference_in_changes_between_members_as_percent_of_their_mean_size": 3.2}}}]}